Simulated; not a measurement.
{"material": "amorphous Si₈₁La₁₉ oxynitride with 18% N", "family": "silicate, aluminate and oxynitride glasses", "design": {"Al": 0, "Mg": 0, "Sr": 0, "La": 19, "Y": 0, "Sc": 0, "Ta": 0, "Ti": 0, "nitrogen": 18}, "nominal_atomic_percent": {"Si": 29.48, "La": 6.92, "O": 52.16, "N": 11.45}, "method": "One small cell of this glass, which a learned potential quenched from the melt. r²SCAN in the DFT code relaxed the atoms without spin, in a cell whose volume the potential had set, and HSE06 was run on the result. A gap lies between a cell's highest filled and lowest empty levels at Γ, so tail and defect states count. The formation energy is from the elements' crystals and O₂ and N₂ molecules, with no correction. The quench is many orders of magnitude faster than any real melt's, and the glass has no hydrogen or pores, so a deposited film may be denser or lighter. This composition may crystallise, unmix or lose nitrogen when it is really melted.", "check_against_measurements": "None of these values has been checked against measurements.", "atoms_in_the_cell": {"La": 5, "N": 9, "O": 42, "Si": 24}, "shows_crystalline_order": false, "formation_energy_ev_per_atom": -2.677, "r2scan_gap_ev": 3.451, "hse06_gap_ev": 4.958, "relaxation": {"converged": true, "steps": 10, "energy_change_ev": -0.117, "largest_force_left_ev_per_angstrom": 0.043}, "structure_from_the_learned_potential": {"cubic_cell_side_angstrom": 10.419, "positions_angstrom": {"La": [[8.284, 7.586, 3.0], [3.389, 6.237, 1.692], [5.25, 10.152, 1.864], [0.662, 0.991, 0.737], [3.013, 3.953, 9.185]], "N": [[6.606, 1.942, 3.31], [5.1, 2.041, 7.1], [4.08, 2.666, 4.458], [1.953, 8.945, 9.162], [9.63, 10.068, 9.768], [7.62, 9.908, 3.673], [1.026, 6.512, 2.911], [8.823, 4.815, 9.277], [3.548, 4.405, 6.823]], "O": [[4.77, 4.965, 0.348], [7.228, 6.886, 9.39], [9.912, 7.393, 9.485], [6.316, 7.753, 1.406], [5.318, 4.628, 3.169], [1.316, 1.842, 4.419], [7.865, 0.64, 1.189], [1.728, 4.408, 1.333], [3.753, 0.016, 0.3], [1.049, 9.68, 2.095], [6.808, 9.389, 9.961], [7.457, 3.073, 7.299], [3.133, 0.379, 3.269], [1.859, 8.633, 4.393], [4.657, 7.858, 9.697], [7.917, 8.648, 5.975], [9.428, 2.864, 5.393], [9.993, 7.475, 5.002], [4.402, 6.342, 5.053], [8.15, 0.773, 6.161], [0.958, 4.171, 8.569], [0.171, 3.972, 3.44], [5.933, 4.263, 5.592], [2.612, 6.326, 9.874], [5.731, 10.095, 5.877], [5.649, 3.039, 9.46], [8.831, 6.59, 7.247], [4.881, 2.686, 1.583], [9.727, 2.297, 7.901], [3.551, 8.492, 2.362], [9.455, 1.606, 3.041], [3.176, 0.593, 5.856], [6.973, 6.406, 4.215], [1.839, 6.248, 5.581], [4.112, 10.179, 8.107], [3.42, 7.1, 7.468], [7.24, 3.932, 0.984], [9.469, 5.236, 1.546], [2.123, 1.366, 9.312], [9.683, 2.947, 0.072], [7.302, 1.156, 8.988], [10.266, 8.811, 7.336]], "Si": [[5.699, 3.688, 0.541], [6.224, 7.874, 10.196], [8.725, 4.274, 0.464], [9.274, 7.91, 6.422], [8.013, 0.086, 10.018], [3.128, 7.574, 9.011], [1.129, 7.157, 4.444], [9.964, 3.57, 8.879], [2.321, 9.338, 2.997], [3.303, 5.985, 6.265], [5.712, 5.489, 4.54], [5.3, 2.936, 3.215], [7.886, 1.003, 2.872], [4.554, 0.462, 6.716], [10.31, 2.557, 4.1], [2.89, 1.444, 4.514], [2.988, 10.392, 9.294], [6.389, 2.272, 8.222], [0.571, 5.03, 2.276], [4.614, 3.362, 6.032], [8.681, 2.217, 6.653], [0.147, 8.846, 8.975], [7.305, 10.037, 5.362], [8.72, 6.447, 8.861]]}}, "structure_relaxed_by_dft": {"cubic_cell_side_angstrom": 10.419, "positions_angstrom": {"La": [[8.313, 7.594, 2.948], [3.4, 6.217, 1.689], [5.204, 10.121, 1.882], [0.618, 0.974, 0.783], [3.018, 3.932, 9.149]], "N": [[6.601, 1.926, 3.315], [5.118, 2.038, 7.091], [4.083, 2.667, 4.449], [1.971, 8.934, 9.172], [9.642, 10.048, 9.761], [7.624, 9.892, 3.678], [0.971, 6.522, 2.934], [8.845, 4.815, 9.262], [3.595, 4.421, 6.823]], "O": [[4.828, 5.003, 0.3], [7.256, 6.883, 9.449], [9.923, 7.386, 9.484], [6.281, 7.751, 1.414], [5.335, 4.644, 3.145], [1.298, 1.854, 4.461], [7.929, 0.624, 1.197], [1.737, 4.473, 1.336], [3.796, 0.036, 0.267], [0.996, 9.666, 2.128], [6.81, 9.381, 9.987], [7.46, 3.1, 7.336], [3.085, 0.373, 3.29], [1.844, 8.617, 4.419], [4.664, 7.847, 9.686], [7.906, 8.684, 6.028], [9.405, 2.923, 5.405], [9.969, 7.48, 5.021], [4.436, 6.325, 5.037], [8.116, 0.816, 6.149], [0.959, 4.178, 8.532], [0.174, 3.919, 3.374], [5.96, 4.229, 5.542], [2.606, 6.313, 9.865], [5.71, 10.107, 5.843], [5.642, 3.017, 9.465], [8.799, 6.607, 7.251], [4.883, 2.717, 1.578], [9.727, 2.283, 7.895], [3.494, 8.495, 2.353], [9.443, 1.584, 3.085], [3.158, 0.629, 5.883], [7.009, 6.399, 4.201], [1.859, 6.232, 5.569], [4.114, 10.19, 8.1], [3.417, 7.11, 7.455], [7.26, 3.898, 0.967], [9.452, 5.246, 1.531], [2.102, 1.353, 9.336], [9.709, 2.957, 0.058], [7.31, 1.144, 8.994], [10.278, 8.8, 7.341]], "Si": [[5.704, 3.703, 0.529], [6.219, 7.869, 10.205], [8.736, 4.269, 0.447], [9.263, 7.924, 6.435], [8.022, 0.064, 10.022], [3.138, 7.552, 9.003], [1.103, 7.152, 4.471], [9.983, 3.563, 8.865], [2.272, 9.323, 3.021], [3.328, 5.994, 6.251], [5.752, 5.48, 4.527], [5.311, 2.947, 3.203], [7.883, 0.987, 2.876], [4.55, 0.466, 6.709], [10.291, 2.557, 4.119], [2.875, 1.452, 4.52], [2.982, 10.399, 9.288], [6.398, 2.268, 8.237], [0.554, 5.046, 2.272], [4.638, 3.364, 6.025], [8.667, 2.243, 6.664], [0.166, 8.831, 8.972], [7.296, 10.044, 5.367], [8.724, 6.451, 8.859]]}}, "run_times": ["a learned potential's quench at 7 K/ps in LAMMPS, 4 melts to a run, 4 runs (399 to 401 atoms): 4,328 to 5,704 s each on 4 vCPUs (AMD EPYC).", "a learned potential's quench of 6 small cells in LAMMPS (80 atoms): 199 s on 4 vCPUs (AMD EPYC).", "r²SCAN relaxation, 6 runs (77 to 82 atoms): 31 to 99 s each on 16 vCPUs (AMD EPYC, Intel Xeon).", "r²SCAN single point, 6 runs (77 to 82 atoms): 5 to 8 s each on 16 vCPUs (AMD EPYC, Intel Xeon).", "HSE06 single point, 6 runs (77 to 82 atoms): 12 to 28 s each on 16 vCPUs (AMD EPYC, Intel Xeon)."]}